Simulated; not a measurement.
{"formula": "Ba2LaNbO6", "space_group": "I4/m", "property": "Bader charges", "method": {"name": "r²SCAN, with Bader's analysis of the density", "program": "our DFT code", "known_error": "In our tests on over 100 crystals, our DFT code's and VASP's mean charges of an element differed by 0.01 e in the median, and by about 0.3 e at most, in perchlorates, where our DFT code's match a calculation with all the electrons."}, "notes": ["A Bader charge is not an oxidation state: in a salt it's usually smaller, and in an alloy it also counts how the atoms share the space.", "Our own script averages the atoms' charges, and gives any maximum of the density on a bond between two like atoms of a non-metal or metalloid to those atoms.", "The remaining notes are on the crystal's structure and ground state.", "In a wide-gap oxide of Ti, V, Nb, Ta, Mo or W, the gap in r²SCAN is typically 0 to 15% below the measured edge of absorption, by our tests."], "values": {"mean_charges_e": {"Ba": 1.58, "La": 2.09, "Nb": 2.87, "O": -1.35}, "mean_basin_volumes_Å3": {"Ba": 23.8, "La": 17.7, "Nb": 8.9, "O": 14.6}}, "structure": {"cell": {"a": 6.075, "c": 8.765}, "sites": [["Ba", "4d", 0, 0.5, 0.25], ["La", "2a", 0, 0, 0], ["Nb", "2b", 0, 0, 0.5], ["O", "4e", 0, 0, 0.271], ["O", "8h", 0.2201, 0.326, 0]], "relaxed_in": "r²SCAN", "starting_structure": "a guess, made by putting other elements into another crystal's structure, and relaxing or resizing it with learned potentials"}, "ground_state": {"method": "r²SCAN", "program": "our DFT code", "energy_above_hull_meV_per_atom": 0, "magnetic_order": "none"}, "run_times": {"this_property": ["Our DFT code, r²SCAN single point with Bader charges (10 atoms, 6×6×6 k-mesh): 15 s on 4 vCPUs (AMD EPYC)."]}}